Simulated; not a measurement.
{"title": "Electromigration barriers: the Al antisite with a vacancy in Re2Al", "crystal": {"formula": "Re2Al", "structure": "C11b", "space group": "I4/mmm (139)", "r²SCAN conventional cell's edges in Å, and its angles": [2.984, 2.984, 9.567, 90.0, 90.0, 90.0]}, "method": "Plane-wave PAW DFT in our DFT code, in a periodic cell of 96 sites, at the perfect crystal's lattice at 0 K, with no spin–orbit coupling or zero-point energy. The learned potential PET-MAD proposed the starting structures, and gives none of the values. Structures and vibrations are r²SCAN's, without spin, with 0.25 eV of Gaussian smearing and k-points about 0.21 Å⁻¹ apart. Energies are single points on an interpolated mesh that is three times as fine, extrapolated from 0.15 eV of smearing to none, each with a search for lower electronic and magnetic states at 0.37 Å⁻¹. PBEsol and RPBE take those structures, scaled to their own volumes of the crystal. The smooth cutoff's middle is 420 eV in r²SCAN and 360 eV in the others. Each energy is corrected to zero pressure, by r²SCAN's stress and bulk modulus.", "lab_check": "This method missed its lab check. The main method differed from the measured values of 12 energies of vacancies' formation and migration by 12% on average; 5 elements' activation energies of self-diffusion by 3% on average; 5 elements' diffusion coefficients at high temperatures by a factor of 6.9 on average (all too low); 7 tracers' activation energies in compounds by 27% on average (5 too high); and 4 tracers' diffusion coefficients in compounds by a factor of 110 on average (all too low). Those are in Al, Co, Cu, Mo, MoSi2, Ni2Si, Ni3Al, NiAl, TiAl and W, and we found no firm value for Ru, Rh or Ir. Only the compounds' tracers were outside our limits. Compounds were taken as exactly stoichiometric, though a slight excess of one element can move their energies by more than these misses.", "our_tests": "In r²SCAN, in five or six crystals of high symmetry, cells of over twice the size moved 24 single defects' formation energies by 2% on average (0.13 eV at most), and 10 vacancies' barriers by 2% (0.08 eV). One of those cells' 9 searches for an interstitial missed its lowest form, by 0.2 eV. Denser k-points moved such energies by under 1% on average, and prefactors by up to threefold. A second search, on another potential, repeated 20 of 20 defects' barriers, and VASP's single points differed on 13 by under 1% on average (0.04 eV at most). A search can still miss a lower form or route. ", "about": "As this defect travels it carries 1 Al atom with it and 2 Re atoms the other way. A migration barrier is the highest saddle of the lowest route found on which the defect advances without end, over the lowest form that has the same atoms, which needn't lie on that route. How much it carries depends on its number too, so the activation energy adds its formation energy, with atoms taken from or given to the bulk. That is an effective energy at 300 °C, with the chemical potentials that the bulk's single defects set at the exact composition. Rates are from classical harmonic transition-state theory, with the forms in equilibrium with each other, and are poor for barriers under about 0.15 eV. All methods use r²SCAN's vibrations of all the free atoms, in which any mode under 1.0 THz counts as that, but for a saddle's unstable one. Diffusion is that of a walk on the listed hops. A hop with no prefactor of its own takes that of r²SCAN's limiting one, and a form with no vibrations of its own takes the entropy of r²SCAN's lowest. The walk's count of parallel paths can be threefold off. The temperatures stand for a working chip, an accelerated test and the hottest step in making its wiring, at zero pressure. The current's force isn't calculated here. Lengths are in Å, volumes in Å³, charges in e and moments in μB. Bader charges are rough, and are left out where the program found their basins unstable.", "search": {"about": "The potential tried hops of near atoms of either element into an empty site, and of two in a chain where one alone fell back. The defect had to stay within about 5 Å across, with at most three further misplaced atoms or empty sites. It sought no saddle over 7 eV. r²SCAN screened the likely hops by single points, and refined the lowest routes by climbing-image elastic bands.", "on the potential": {"forms": 574, "elastic bands": 1502}, "in r²SCAN": {"single points": 78, "relaxations": 18, "elastic bands": 18}}, "effective formation energy of its lowest form, eV": {"r²SCAN": 3.07, "PBEsol": 3.14, "RPBE": 2.81, "spread": "0.33 eV, or 11% of their mean size"}, "binding energy of form 1 against its parts far apart (Re vacancy and Al on Re's site), in eV, positive if bound": {"r²SCAN": 0.96, "PBEsol": 1.0, "RPBE": 0.94}, "supercell": [[0.0, -11.9363, 0.0], [-11.9363, 0.0, 0.0], [-5.9681, -5.9681, -9.5668]], "perfect crystal, in r²SCAN": {"Al": {"mean Bader charge": 2.13, "mean Bader volume": 4.7}, "Re": {"mean Bader charge": -1.06, "mean Bader volume": 19.0}}, "forms, with energies over each method's lowest": [{"form": 1, "energy, eV": {"r²SCAN": 0.0, "PBEsol": 0.0, "RPBE": 0.0}, "in r²SCAN": {"parts": [{"part": "Re vacancy", "neighbours": {"Al": "1 at 2.34, 2 at 2.55, 2 at 2.58, 1 at 3.18", "Re": "3 at 2.54, 2 at 3.02, 2 at 3.04, 1 at 3.33"}, "neighbours in the perfect cell": {"Re": "4 at 2.62, 4 at 2.98, 1 at 3.24", "Al": "4 at 2.66, 1 at 3.16"}, "neighbours' mean Bader charges": {"Al": 1.95, "Re": -1.32}}, {"part": "Al on Re's site", "neighbours": {"Re": "2 at 2.57, 1 at 2.65, 2 at 2.81, 2 at 3.18", "Al": "1 at 2.66, 2 at 2.80, 1 at 2.91, 1 at 2.95"}, "Bader charge": 1.72, "Bader volume": 7.3}], "the parts' distances from each other, from an antisite's lattice site": [2.62], "structure": {"elements, in order": "Al33Re62", "positions": [[-13.4639, -13.4639, -4.7318], [-10.4364, -13.4207, -4.7859], [-7.4718, -13.4267, -4.7847], [-4.4083, -13.4891, -4.7217], [-13.4207, -10.4364, -4.7858], [-10.4559, -10.4558, -4.767], [-7.466, -10.4313, -4.7902], [-4.4843, -10.4341, -4.7946], [-13.4267, -7.4718, -4.7847], [-10.4313, -7.466, -4.7902], [-8.9453, -8.9452, 0.0082], [-7.4651, -7.4651, -4.789], [-5.9769, -8.9419, 0.0132], [-4.4835, -7.4649, -4.7992], [-2.9906, -8.931, 0.0126], [-0.0001, -8.9441, 0.0069], [-13.4891, -4.4083, -4.7218], [-10.4341, -4.4842, -4.7947], [-8.9419, -5.9768, 0.0132], [-7.465, -4.4835, -4.7992], [-5.942, -5.9419, -0.0161], [-4.4279, -4.4278, -4.742], [-2.9901, -5.9596, -0.0038], [-0.0246, -5.9466, -0.0176], [-8.9311, -2.9906, 0.0126], [-5.9596, -2.99, -0.0039], [-3.0378, -3.0378, 0.0099], [0.018, -3.0158, 0.0047], [-8.9441, -0.0001, 0.0069], [-5.9467, -0.0246, -0.0176], [-3.0159, 0.018, 0.0047], [-0.0028, -0.0028, -0.0219], [-1.6445, -1.6446, -1.7826], [-7.4602, -7.4602, -7.9761], [-10.4063, -1.4955, -1.6311], [-16.4163, -7.4569, -7.9586], [-7.4617, -1.487, -1.629], [-13.419, -7.4565, -7.9416], [-4.4469, -1.4961, -1.725], [-10.4372, -7.4625, -7.9564], [-1.4955, -10.4063, -1.631], [-7.4569, -16.4163, -7.9587], [-10.442, -10.4419, -1.5904], [-16.4251, -16.4251, -7.9577], [-7.4546, -10.4442, -1.6074], [-13.4124, -16.4288, -7.9557], [-4.4943, -10.4162, -1.5985], [-10.4556, -16.4103, -7.9384], [-1.4871, -7.4617, -1.629], [-7.4565, -13.4189, -7.9416], [-10.4442, -7.4546, -1.6074], [-16.4288, -13.4123, -7.9557], [-14.9203, -14.9203, -6.4908], [-7.4519, -7.4519, -1.6156], [-13.4111, -13.411, -7.9535], [-11.9507, -14.9197, -6.3782], [-11.8763, -3.0239, -3.1299], [-4.4907, -7.4585, -1.6154], [-10.4527, -13.4214, -7.9376], [-8.9516, -14.921, -6.4118], [-8.9435, -3.0, -3.168], [-5.9585, -14.9201, -6.3889], [-6.0051, -2.9933, -3.1419], [-1.4962, -4.4469, -1.7251], [-7.4625, -10.4372, -7.9564], [-10.4162, -4.4943, -1.5986], [-16.4102, -10.4555, -7.9383], [-14.9197, -11.9507, -6.3782], [-3.0239, -11.8763, -3.1297], [-7.4585, -4.4906, -1.6155], [-13.4215, -10.4526, -7.9375], [-11.9475, -11.9474, -6.3754], [-11.9616, -11.9615, -3.116], [-4.4495, -4.4494, -1.7005], [-10.4482, -10.4482, -7.9332], [-8.9523, -11.931, -6.3938], [-8.9522, -11.9236, -3.1593], [-5.9634, -11.9428, -6.3849], [-5.9786, -11.9193, -3.1787], [-14.921, -8.9515, -6.4117], [-3.0, -8.9434, -3.1679], [-11.9311, -8.9522, -6.3938], [-11.9237, -8.9522, -3.1592], [-8.9509, -8.9509, -6.4016], [-8.9563, -8.9562, -3.1614], [-5.9702, -8.9483, -6.4081], [-5.9704, -8.9503, -3.1705], [-14.9201, -5.9585, -6.3888], [-2.9933, -6.0051, -3.1418], [-11.9428, -5.9634, -6.3849], [-11.9193, -5.9786, -3.1787], [-8.9483, -5.9701, -6.4081], [-8.9503, -5.9703, -3.1705], [-5.9631, -5.963, -6.3988], [-5.9714, -5.9713, -3.1958]]}}}, {"form": 2, "energy, eV": {"r²SCAN": 0.7, "PBEsol": 0.71, "RPBE": 0.69}, "in r²SCAN": {"parts": ["Re vacancy", "Al on Re's site"], "the parts' distances from each other, from an antisite's lattice site": [2.98]}}, {"form": 3, "energy, eV": {"r²SCAN": 0.81, "PBEsol": 0.86, "RPBE": 0.8}, "in r²SCAN": {"parts": ["Re vacancy", "Al on Re's site"], "the parts' distances from each other, from an antisite's lattice site": [4.22]}}, {"form": 4, "energy, eV": {"r²SCAN": 1.29, "PBEsol": 1.33, "RPBE": 1.25}, "in r²SCAN": {"parts": ["Al vacancy", "Al on Re's site", "Al on Re's site"], "the parts' distances from each other, from an antisite's lattice site": [2.66, 4.35, 2.62]}}, {"form": 5, "energy, eV": {"r²SCAN": 1.5, "PBEsol": 1.52, "RPBE": 1.44}, "in r²SCAN": {"parts": ["Al vacancy", "Al on Re's site", "Al on Re's site"], "the parts' distances from each other, from an antisite's lattice site": [2.66, 2.66, 4.4]}}, {"form": 6, "energy, eV": {"r²SCAN": 1.54, "PBEsol": 1.58, "RPBE": 1.48}, "in r²SCAN": {"parts": ["Al vacancy", "Al on Re's site", "Al on Re's site"], "the parts' distances from each other, from an antisite's lattice site": [2.66, 2.66, 4.22]}}, {"form": 7, "energy, eV": {"r²SCAN": 1.54, "PBEsol": 1.57, "RPBE": 1.49}, "in r²SCAN": {"parts": ["Al vacancy", "Al on Re's site", "Al on Re's site"], "the parts' distances from each other, from an antisite's lattice site": [2.66, 3.16, 2.62]}}, {"form": 8, "energy, eV": {"r²SCAN": 1.69, "PBEsol": 1.73, "RPBE": 1.65}, "in r²SCAN": {"parts": ["Al vacancy", "Al on Re's site", "Al on Re's site"], "the parts' distances from each other, from an antisite's lattice site": [2.66, 2.66, 3.24]}}, {"form": 9, "energy, eV": {"r²SCAN": 1.78, "PBEsol": 1.84, "RPBE": 1.7}, "in r²SCAN": {"parts": ["Re vacancy", "Al on Re's site", "Al on Re's site", "Re on Al's site"], "the parts' distances from each other, from an antisite's lattice site": [5.23, 2.62, 3.16, 4.4, 2.66, 2.66]}}, {"form": 10, "energy, eV": {"r²SCAN": 1.91, "PBEsol": 1.94, "RPBE": 1.83}, "in r²SCAN": {"parts": ["Re vacancy", "Al on Re's site", "Al on Re's site", "Re on Al's site"], "the parts' distances from each other, from an antisite's lattice site": [5.23, 2.62, 4.35, 3.24, 2.66, 2.66]}}, {"form": 11, "energy, eV": {"r²SCAN": 2.11, "PBEsol": 2.17, "RPBE": 2.02}, "in r²SCAN": {"parts": ["Re vacancy", "Al on Re's site", "Al on Re's site", "Re on Al's site"], "the parts' distances from each other, from an antisite's lattice site": [4.4, 2.62, 2.66, 5.23, 2.66, 3.16]}}, {"form": 12, "energy, eV": {"r²SCAN": 2.22, "PBEsol": 2.26, "RPBE": 2.13}, "in r²SCAN": {"parts": ["Re vacancy", "Al on Re's site", "Al on Re's site", "Re on Al's site"], "the parts' distances from each other, from an antisite's lattice site": [3.24, 2.62, 2.66, 5.23, 2.66, 4.35]}}, {"form": 13, "energy, eV": {"r²SCAN": 2.41, "PBEsol": 2.5, "RPBE": 2.33}, "in r²SCAN": {"parts": ["Re vacancy", "Al on Re's site", "Al on Re's site", "Re on Al's site"], "the parts' distances from each other, from an antisite's lattice site": [4.4, 5.23, 2.66, 2.62, 2.66, 3.16]}}, {"form": 14, "energy, eV": {"r²SCAN": 2.62, "PBEsol": 2.69, "RPBE": 2.52}, "in r²SCAN": {"parts": ["Re vacancy", "Al on Re's site", "Al on Re's site", "Re on Al's site"], "the parts' distances from each other, from an antisite's lattice site": [4.4, 2.98, 2.66, 3.24, 2.66, 2.66]}}, {"form": 15, "energy, eV": {"r²SCAN": 2.71, "PBEsol": 2.77, "RPBE": 2.61}, "in r²SCAN": {"parts": ["Re vacancy", "Al on Re's site", "Al on Re's site", "Re on Al's site"], "the parts' distances from each other, from an antisite's lattice site": [3.24, 5.23, 2.66, 2.62, 2.66, 4.35]}}, {"form": 16, "energy, eV": {"r²SCAN": 2.77, "PBEsol": 2.86, "RPBE": 2.67}, "in r²SCAN": {"parts": ["Al vacancy", "Al on Re's site", "Al on Re's site", "Al on Re's site", "Re on Al's site"], "the parts' distances from each other, from an antisite's lattice site": [2.66, 2.66, 4.35, 2.98, 4.4, 5.23, 2.66, 2.62, 2.66, 3.16]}}, {"form": 17, "energy, eV": {"r²SCAN": 2.87, "PBEsol": 2.94, "RPBE": 2.76}, "in r²SCAN": {"parts": ["Re vacancy", "Al on Re's site", "Al on Re's site", "Re on Al's site"], "the parts' distances from each other, from an antisite's lattice site": [5.32, 2.98, 2.66, 4.4, 2.66, 2.66]}}, {"form": 18, "energy, eV": {"r²SCAN": 2.89, "PBEsol": 2.94, "RPBE": 2.77}, "in r²SCAN": {"parts": ["Al vacancy", "Al on Re's site", "Al on Re's site", "Al on Re's site", "Re on Al's site"], "the parts' distances from each other, from an antisite's lattice site": [2.66, 2.66, 4.35, 4.22, 3.24, 5.23, 2.66, 2.62, 2.66, 4.35]}}], "hops, with energies likewise": [{"hop": 1, "from form": 1, "to form": 1, "moves": ["Al goes 2.07 Å, from Re's site to Re's site"], "saddle, eV": {"r²SCAN": 0.29, "PBEsol": 0.2, "RPBE": 0.18}}, {"hop": 2, "from form": 4, "to form": 1, "moves": ["Al goes 2.22 Å, from Re's site to Al's site"], "saddle, eV": {"r²SCAN": 1.42, "PBEsol": 1.38, "RPBE": 1.29}}, {"hop": 3, "from form": 7, "to form": 1, "moves": ["Al goes 2.34 Å, from Re's site to Al's site"], "saddle, eV": {"r²SCAN": 1.7, "PBEsol": 1.68, "RPBE": 1.59}}, {"hop": 4, "from form": 3, "to form": 6, "moves": ["Al goes 2.23 Å, from Al's site to Re's site"], "saddle, eV": {"r²SCAN": 1.83, "PBEsol": 1.8, "RPBE": 1.69}}, {"hop": 5, "from form": 9, "to form": 11, "moves": ["Al goes 1.96 Å, from Re's site to Re's site"], "saddle, eV": {"r²SCAN": 2.24, "PBEsol": 2.21, "RPBE": 2.05}}, {"hop": 6, "from form": 10, "to form": 12, "moves": ["Al goes 2.08 Å, from Re's site to Re's site"], "saddle, eV": {"r²SCAN": 2.44, "PBEsol": 2.39, "RPBE": 2.25}}, {"hop": 7, "from form": 1, "to form": 3, "moves": ["Re goes 2.41 Å, from Re's site to Re's site"], "saddle, eV": {"r²SCAN": 2.53, "PBEsol": 2.39, "RPBE": 2.23}, "r²SCAN Vineyard prefactor from form 1, THz": 39.0}, {"hop": 8, "from form": 1, "to form": 2, "moves": ["Re goes 2.44 Å, from Re's site to Re's site"], "saddle, eV": {"r²SCAN": 2.53, "PBEsol": 2.41, "RPBE": 2.26}, "r²SCAN Vineyard prefactor from form 1, THz": 57.0}, {"hop": 9, "from form": 11, "to form": 16, "moves": ["Al goes 2.17 Å, from Al's site to Re's site"], "saddle, eV": {"r²SCAN": 2.97, "PBEsol": 2.95, "RPBE": 2.76}}, {"hop": 10, "from form": 16, "to form": 13, "moves": ["Al goes 2.27 Å, from Re's site to Al's site"], "saddle, eV": {"r²SCAN": 3.17, "PBEsol": 3.16, "RPBE": 2.95}}, {"hop": 11, "from form": 12, "to form": 18, "moves": ["Al goes 2.42 Å, from Al's site to Re's site"], "saddle, eV": {"r²SCAN": 3.41, "PBEsol": 3.34, "RPBE": 3.16}}, {"hop": 12, "from form": 18, "to form": 15, "moves": ["Al goes 2.55 Å, from Re's site to Al's site"], "saddle, eV": {"r²SCAN": 3.85, "PBEsol": 3.79, "RPBE": 3.6}}, {"hop": 13, "from form": 14, "to form": 10, "moves": ["Re goes 2.5 Å, from Re's site to Re's site"], "saddle, eV": {"r²SCAN": 4.06, "PBEsol": 4.01, "RPBE": 3.76}}, {"hop": 14, "from form": 13, "to form": 7, "moves": ["Re goes 2.6 Å, from Al's site to Re's site"], "saddle, eV": {"r²SCAN": 4.19, "PBEsol": 4.09, "RPBE": 3.87}}, {"hop": 15, "from form": 17, "to form": 9, "moves": ["Re goes 2.45 Å, from Re's site to Re's site"], "saddle, eV": {"r²SCAN": 4.2, "PBEsol": 4.1, "RPBE": 3.84}}, {"hop": 16, "from form": 15, "to form": 4, "moves": ["Re goes 2.54 Å, from Al's site to Re's site"], "saddle, eV": {"r²SCAN": 4.29, "PBEsol": 4.2, "RPBE": 3.99}}, {"hop": 17, "from form": 8, "to form": 14, "moves": ["Re goes 2.64 Å, from Re's site to Al's site"], "saddle, eV": {"r²SCAN": 4.43, "PBEsol": 4.33, "RPBE": 4.11}, "r²SCAN Vineyard prefactor from form 1, THz": 430.0}, {"hop": 18, "from form": 5, "to form": 17, "moves": ["Re goes 2.72 Å, from Re's site to Al's site"], "saddle, eV": {"r²SCAN": 4.49, "PBEsol": 4.37, "RPBE": 4.14}, "r²SCAN Vineyard prefactor from form 1, THz": 590.0}], "directions": {"in the basal plane": {"the hops in one period of r²SCAN's route, each in some orientation and sense": [7, 4, 4, 7, 1, 7, 4, 4, 7, 1], "limiting hop": {"r²SCAN": 7, "PBEsol": 7, "RPBE": 7}, "migration barrier, eV": {"r²SCAN": 2.53, "PBEsol": 2.39, "RPBE": 2.23, "spread": "0.30 eV, or 13% of their mean size"}, "activation energy, with its formation, eV": {"r²SCAN": 5.59, "PBEsol": 5.53, "RPBE": 5.04, "spread": "0.56 eV, or 10% of their mean size"}, "r²SCAN migration volume": 3.1, "rates": {"r²SCAN unstable mode, i THz": 1.9, "r²SCAN Vineyard prefactor from form 1, in the fixed cell, THz": 39.0, "prefactor with thermal expansion, as used, THz": 130.0, "log10 of the passages over one such saddle each way, per second, over the number of defects in the lowest form": {"100 °C": {"r²SCAN": -20.0, "PBEsol": -18.1, "RPBE": -16.0, "spread": 4.0}, "300 °C": {"r²SCAN": -8.1, "PBEsol": -6.9, "RPBE": -5.5, "spread": 2.6}, "400 °C": {"r²SCAN": -4.8, "PBEsol": -3.7, "RPBE": -2.6, "spread": 2.2}}}, "log10 of the defect's own diffusion coefficient at 300 °C, in cm²/s": {"r²SCAN": -24.0, "PBEsol": -22.9, "RPBE": -21.5}, "limiting saddle, in r²SCAN": {"moving atoms": [{"element": "Re", "off the straight line": 0.0, "neighbours": {"Re": "2 at 2.52, 2 at 2.57", "Al": "1 at 2.62, 1 at 2.64, 1 at 2.87, 2 at 3.10"}, "Bader charge": -1.01, "Bader volume": 21.9}], "structure": {"elements, in order": "Al33Re62", "positions": [[-13.4774, -13.4774, -4.734], [-10.4364, -13.4258, -4.7829], [-7.4559, -13.4317, -4.7851], [-4.4248, -13.5176, -4.7476], [-13.4259, -10.4364, -4.7829], [-10.4594, -10.4594, -4.7574], [-7.4629, -10.4291, -4.7943], [-4.4886, -10.4315, -4.7969], [-13.4318, -7.4559, -4.7851], [-10.4292, -7.4628, -4.7942], [-8.9494, -8.9493, -0.0021], [-7.4174, -7.4174, -4.753], [-5.9746, -8.946, 0.0142], [-4.4999, -7.4533, -4.7988], [-2.9876, -8.9472, 0.0241], [-0.0017, -8.9453, -0.0013], [-13.5178, -4.4247, -4.7473], [-10.4315, -4.4886, -4.7969], [-8.9459, -5.9746, 0.0141], [-7.4533, -4.5, -4.7988], [-5.9004, -5.9004, -0.0552], [-4.4757, -4.4758, -4.8375], [-3.0399, -5.9173, -0.0305], [0.009, -5.9822, 0.0137], [-8.9471, -2.9875, 0.0241], [-5.9173, -3.0398, -0.0305], [-3.117, -3.117, 0.0164], [0.0517, -3.0195, 0.0273], [-8.9452, -0.0017, -0.0013], [-5.9822, 0.0091, 0.0137], [-3.0196, 0.0517, 0.0273], [0.0003, 0.0004, -0.0377], [-1.6455, -1.6456, -1.6922], [-7.4785, -7.4786, -8.0336], [-10.4088, -1.5002, -1.6343], [-16.4171, -7.4586, -7.9716], [-7.462, -1.4895, -1.5941], [-13.4178, -7.4709, -7.9497], [-4.4949, -1.3978, -1.6726], [-10.4465, -7.4715, -7.9756], [-1.5002, -10.4089, -1.6344], [-7.4586, -16.4171, -7.9716], [-10.4393, -10.4394, -1.6091], [-16.4307, -16.4308, -7.982], [-7.4574, -10.437, -1.6168], [-13.4113, -16.4282, -7.9645], [-4.4962, -10.4131, -1.5977], [-10.4584, -16.4053, -7.9221], [-1.4895, -7.462, -1.5941], [-7.4709, -13.4179, -7.9498], [-10.437, -7.4575, -1.6168], [-16.4282, -13.4114, -7.9645], [-14.9178, -14.9178, -6.5523], [-7.4559, -7.456, -1.6017], [-13.3986, -13.3986, -7.9734], [-11.9575, -14.9162, -6.3729], [-11.8785, -3.0247, -3.1385], [-4.4748, -7.5064, -1.6153], [-10.4557, -13.4184, -7.9448], [-8.9486, -14.921, -6.4113], [-8.9506, -2.9934, -3.1741], [-5.9658, -14.9225, -6.4081], [-6.0153, -2.9843, -3.131], [-1.3978, -4.4948, -1.6727], [-7.4715, -10.4465, -7.9757], [-10.413, -4.4962, -1.5976], [-16.4052, -10.4584, -7.9222], [-14.9162, -11.9574, -6.373], [-3.0248, -11.8785, -3.1385], [-7.5063, -4.4748, -1.6154], [-13.4183, -10.4558, -7.9448], [-11.9676, -11.9675, -6.3514], [-11.9791, -11.979, -3.1123], [-3.5816, -3.5813, -2.5409], [-10.4583, -10.4583, -7.814], [-8.9399, -11.9489, -6.3776], [-8.9455, -11.9351, -3.1561], [-5.9691, -11.9449, -6.396], [-5.9877, -11.9138, -3.1912], [-14.9211, -8.9486, -6.4113], [-2.9935, -8.9506, -3.1742], [-11.949, -8.9398, -6.3775], [-11.9352, -8.9454, -3.156], [-8.9306, -8.9305, -6.3923], [-8.9462, -8.9461, -3.1723], [-5.9836, -8.9388, -6.4168], [-5.9752, -8.9451, -3.1662], [-14.9226, -5.9657, -6.4081], [-2.9844, -6.0151, -3.1309], [-11.945, -5.9691, -6.396], [-11.9139, -5.9876, -3.1912], [-8.9389, -5.9835, -6.4168], [-8.9451, -5.9752, -3.1661], [-5.9704, -5.9703, -6.4235], [-5.8998, -5.8998, -3.0511]]}}}, "along c": {"the hops in one period of r²SCAN's route, each in some orientation and sense": [17, 13, 6, 11, 12, 16, 2, 1, 2, 16, 12, 11, 6, 13, 17], "limiting hop": {"r²SCAN": 17, "PBEsol": 17, "RPBE": 17}, "migration barrier, eV": {"r²SCAN": 4.43, "PBEsol": 4.33, "RPBE": 4.11, "spread": "0.32 eV, or 7% of their mean size"}, "activation energy, with its formation, eV": {"r²SCAN": 7.49, "PBEsol": 7.47, "RPBE": 6.92, "spread": "0.58 eV, or 8% of their mean size"}, "r²SCAN migration volume": 0.1, "rates": {"r²SCAN unstable mode, i THz": 1.8, "r²SCAN Vineyard prefactor from form 1, in the fixed cell, THz": 430.0, "prefactor with thermal expansion, as used, THz": 440.0, "log10 of the passages over one such saddle each way, per second, over the number of defects in the lowest form": {"100 °C": {"r²SCAN": -45.1, "PBEsol": -43.8, "RPBE": -40.9, "spread": 4.2}, "300 °C": {"r²SCAN": -24.3, "PBEsol": -23.4, "RPBE": -21.5, "spread": 2.8}, "400 °C": {"r²SCAN": -18.5, "PBEsol": -17.8, "RPBE": -16.1, "spread": 2.4}}}, "log10 of the defect's own diffusion coefficient at 300 °C, in cm²/s": {"r²SCAN": -39.1, "PBEsol": -38.2, "RPBE": -36.2}, "limiting saddle, in r²SCAN": {"moving atoms": [{"element": "Re", "off the straight line": 0.02, "neighbours": {"Al": "1 at 2.53, 1 at 2.54, 1 at 2.59, 1 at 3.13", "Re": "1 at 2.59, 1 at 2.64, 1 at 2.66, 1 at 3.15"}, "Bader charge": -1.49, "Bader volume": 24.0}], "structure": {"elements, in order": "Al33Re62", "positions": [[-13.4277, -13.4211, -4.767], [-10.4527, -13.4222, -4.7862], [-7.4458, -13.4296, -4.7781], [-4.4864, -13.4212, -4.7775], [-13.4529, -10.4736, -4.7633], [-10.4546, -10.4409, -4.7858], [-7.4428, -10.4609, -4.7711], [-4.4813, -10.4523, -4.7834], [-13.4214, -7.459, -4.7972], [-10.4572, -7.4535, -4.781], [-8.9501, -8.9436, 0.0002], [-7.4655, -7.4577, -4.8097], [-5.9755, -8.938, 0.0068], [-4.4852, -7.4589, -4.7881], [-2.9793, -8.9359, -0.0017], [-0.0075, -8.9377, -0.0037], [-13.4363, -4.4731, -4.7946], [-10.4498, -4.4798, -4.7855], [-8.9525, -5.9722, -0.0069], [-7.4241, -4.4481, -4.7511], [-5.976, -5.9907, 0.0122], [-4.4889, -4.4788, -4.793], [-2.954, -6.0005, 0.0185], [-0.0152, -5.9667, -0.0041], [-8.9561, -2.9821, -0.0066], [-6.0174, -2.9758, -0.0129], [-1.6393, -1.5678, 1.5691], [0.0757, -3.0691, 0.0102], [-8.9564, 0.0031, 0.0007], [-5.9092, -0.0646, -0.0414], [-3.0204, 0.1156, -0.0269], [0.0631, 0.0742, 0.0118], [-1.4067, -1.5154, -1.673], [-10.4692, -1.494, -1.6347], [-16.4181, -7.4586, -7.9352], [-7.4856, -1.483, -1.6557], [-13.4259, -7.4535, -7.9555], [-3.6392, -2.2482, -0.736], [-10.4291, -7.454, -7.894], [-1.4878, -10.4372, -1.6415], [-7.4623, -16.4177, -7.9368], [-10.4401, -10.4278, -1.6137], [-16.4051, -16.3972, -7.9589], [-7.4581, -10.4423, -1.5844], [-13.4224, -16.4163, -7.9639], [-4.4949, -10.4133, -1.6483], [-10.457, -16.4093, -7.9649], [-1.4956, -7.4567, -1.6332], [-7.4589, -13.4338, -7.9341], [-10.4444, -7.4585, -1.6184], [-16.4133, -13.4227, -7.957], [-14.924, -14.9151, -6.4233], [-3.0063, -3.0103, -3.1861], [-7.4642, -7.4601, -1.6181], [-13.4336, -13.4229, -7.9463], [-11.9374, -14.9182, -6.4129], [-11.9341, -3.0206, -3.1951], [-4.4756, -7.4636, -1.6189], [-10.4436, -13.4285, -7.9511], [-8.959, -14.9184, -6.396], [-8.9516, -2.9983, -3.1628], [-5.9535, -14.9139, -6.4017], [-5.8809, -2.9529, -3.0521], [-1.5346, -4.4389, -1.5701], [-7.4824, -10.4245, -7.9451], [-10.4416, -4.4861, -1.6195], [-16.3944, -10.4567, -7.9575], [-14.9228, -11.9379, -6.3925], [-3.0535, -11.9992, -3.0842], [-7.4585, -4.4831, -1.6078], [-13.4355, -10.4448, -7.9672], [-11.9289, -11.9183, -6.4307], [-11.9172, -11.9127, -3.1877], [-4.448, -4.5628, -1.5781], [-10.407, -10.4234, -8.0262], [-8.9696, -11.924, -6.4169], [-8.9528, -11.9167, -3.1604], [-5.9649, -11.9289, -6.421], [-5.9618, -11.9388, -3.13], [-14.9164, -8.965, -6.4039], [-2.9872, -8.9422, -3.1727], [-11.9406, -8.9708, -6.4175], [-11.9338, -8.9484, -3.1732], [-8.9805, -8.9882, -6.3614], [-8.9461, -8.9547, -3.1559], [-5.9789, -8.9514, -6.4149], [-5.982, -8.947, -3.1644], [-14.9194, -5.9604, -6.4157], [-2.9907, -5.9695, -3.1747], [-11.9507, -5.9477, -6.3967], [-11.9437, -5.9582, -3.1518], [-8.9604, -5.9483, -6.3751], [-8.9476, -5.9645, -3.1654], [-5.9778, -5.9707, -6.4158], [-5.9714, -5.9745, -3.164]]}}}}, "for reference, copper's vacancy, calculated alike": {"migration barrier, eV": {"r²SCAN": 0.81, "PBEsol": 0.82, "RPBE": 0.69}, "activation energy, with its formation, eV": {"r²SCAN": 1.96, "PBEsol": 2.07, "RPBE": 1.68}}, "doubts": ["Some of these results are doubtful; see the notes after them."], "notes_on_the_results": {"doubts": ["The potential's search left paths untried or unsettled that might be lower along c.", "The search found other magnetic states, lower by up to 0.04 eV in r²SCAN. Their energies are used, but their structures weren't relaxed again. r²SCAN tends to overstate metals' magnetism."]}, "run_times": ["r²SCAN relaxation of the crystal, and its stresses in each functional, in our DFT code (3 atoms): 130 s on 16 vCPUs (AMD EPYC).", "r²SCAN relaxation in our DFT code (96 atoms): 7 s on one H200.", "r²SCAN single point, with a search for lower electronic states, in our DFT code (96 atoms): 17 s on one H200.", "PBEsol single point, with a search for lower electronic states, in our DFT code (96 atoms): 13 s on one H200.", "RPBE single point, with a search for lower electronic states, in our DFT code (96 atoms): 13 s on one H200.", "r²SCAN vibrations in our DFT code, 2 runs (96 atoms): 12 to 13 s each on one H200.", "search for forms and paths on a learned potential (95 atoms): 3,006 s on 16 vCPUs (AMD EPYC).", "r²SCAN single points on proposed structures in our DFT code, 11 runs (95 atoms): 214 to 930 s each on 16 vCPUs (AMD EPYC, Intel Xeon).", "r²SCAN relaxation in our DFT code, 18 runs (95 atoms): 9 to 16 s each on one H100.", "r²SCAN climbing-image elastic band in our DFT code, 18 runs (95 atoms): 24 to 45 s each on one H100.", "r²SCAN single point, with a search for lower electronic states, in our DFT code, 36 runs (95 atoms): 19 to 35 s each on one H100.", "PBEsol single point, with a search for lower electronic states, in our DFT code, 36 runs (95 atoms): 14 to 26 s each on one H100.", "RPBE single point, with a search for lower electronic states, in our DFT code, 36 runs (95 atoms): 14 to 27 s each on one H100.", "r²SCAN vibrations, for some of the atoms, in our DFT code, 26 runs (95 atoms): 148 to 177 s each on one H100.", "search for forms and paths on a learned potential (95 atoms): 1,735 s on 32 vCPUs (AMD EPYC).", "r²SCAN single points on proposed structures in our DFT code, 3 runs (95 atoms): 17 to 19 s each on one H100."]}